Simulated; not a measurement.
{"formula": "GeTa3(PO4)6", "space_group": "R3", "property": "magnetic ground state among collinear orders", "method": {"name": "r²SCAN", "program": "dft", "known_error": "On insulators without a U in our tests, it told rightly whether a magnet has a net moment or is an antiferromagnet in 124 of 135, missed measured ordered moments by 0.4 μB on average, and gave an order to 9 of 22 that really have none. Its competing phases and elements may have used one too. Put on one zero, their energies agreed within 0.13 meV per atom in nine of ten, but about one magnetic run in fifty ended in another state."}, "notes": ["The moments are spins alone, and a site's is that within a sphere whose radius is about 0.4 of its atom's shortest bond. That holds only a third to three quarters of a 4d or 5d ion's spin.", "A label such as Ta2 counts that element's sites, in the structure's order.", "The values with spin–orbit coupling rest on a further run, with no atom moved and the spins started along c. All the others leave it out.", "The magnetic orders were compared without spin–orbit coupling, which is strong on Ta, and can change which is lowest."], "caution": "Some of these results are doubtful; see the notes after them.", "structure": {"cell": {"a": 8.588, "c": 21.866}, "sites": [["Ge", "3a", 0, 0, -0.0011], ["Ta", "3a", 0, 0, 0.2154], ["Ta", "3a", 0, 0, 0.4975], ["Ta", "3a", 0, 0, 0.712], ["P", "9b", 0.0097, 0.7293, 0.1015], ["P", "9b", 0.0154, 0.2994, 0.6067], ["O", "9b", -0.0057, 0.1881, 0.2636], ["O", "9b", 0.0286, 0.2033, 0.5491], ["O", "9b", 0.049, 0.8307, 0.76], ["O", "9b", 0.0605, 0.8574, 0.0473], ["O", "9b", 0.1646, 0.6918, 0.1106], ["O", "9b", 0.1595, 0.4557, 0.328], ["O", "9b", 0.1561, 0.6746, 0.8274], ["O", "9b", 0.1942, 0.4711, 0.6146]], "relaxed_in": "r²SCAN", "starting_structure": "a guess, made by putting other elements into another crystal's structure, and relaxing or resizing it with learned potentials"}, "values": {"magnetic_order": "ferromagnetic", "kind_of_order_is_decided_in_this_method": true, "net_moment_μB_per_formula_unit": 1.0, "magnetisation_T": 0.025, "site_moments_μB": {"Ta2": 0.1, "Ta3": 0.3}, "with_spin_orbit": {"sizes_of_spin_moments_μB": {"Ta": {"from": 0.01, "to": 0.28}}, "net_spin_moment_μB_per_formula_unit": 0.92}, "without_it_on_the_same_k_points": {"sizes_of_spin_moments_μB": {"Ta": {"from": 0.01, "to": 0.3}}, "net_spin_moment_μB_per_formula_unit": 1.0}, "list_of_orders": [{"order": "parallel spins", "energy_meV_per_magnetic_atom": 0}, {"order": "spins opposed in 2/3 of the Ta3–Ta3 pairs at 8.59 Å and 1/3 at 8.82 Å", "energy_meV_per_magnetic_atom": 2.0}, {"order": "spins opposed in 2/3 of the Ta3–Ta3 pairs at 8.59 Å and 2/3 at 8.82 Å", "energy_meV_per_magnetic_atom": 2.5}, {"order": "spins opposed in 1/3 of the Ta3–Ta3 pairs at 8.59 Å and 5/6 at 8.82 Å", "energy_meV_per_magnetic_atom": 3.2}]}, "ground_state": {"method": "r²SCAN", "program": "dft", "energy_above_hull_meV_per_atom": 7}, "notes_on_the_results": {"notes": ["By their coarse meshes of k-points, the list's energies can be several meV off.", "This is the lowest state found from six collinear starts. The list's distances and energies, per magnetic atom, are from rougher runs with fewer k-points, on the structure relaxed from parallel spins. With the full k-points, and relaxed only where that promised a gain, the best other state lies 1.9 meV per magnetic atom higher. The list leaves out further states, from +4.2 up. The atoms that count as magnetic here are 1/3 of the Ta.", "Without a U, the gap in r²SCAN of a compound with moments on an open d shell can be several times too narrow."]}}